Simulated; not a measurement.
{"property": "segregation of a dopant, solute or vacancy to a planar fault", "host": "Mo", "host_structure": "bcc", "fault": "top of the slip by 1/2[1 1 -1] on (1 1 2)", "guest": "Au on a site of Mo", "series": ["Guests on sites of Mo at the top of the slip by 1/2[1 1 -1] on (1 1 2) in bcc Mo"], "definition": "A segregation energy is that of the cell with the guest at a site, less that with it at the reference, 11.0 Å from the fault's middle. A negative one means that the fault binds the guest. The crystal has slipped by 0.43 of the vector, where its energy is highest, so a negative one lowers the barrier to slip.", "method": "r²SCAN, with plane waves and PAW, in a fixed periodic cell of 102 sites, in which the faults lie 22 Å apart and the guest 8.9 Å from its images. The learned potential PET-MAD, which knows no charge, relaxed 15 starts, with the guest or its neighbours pushed off each site. r²SCAN relaxed every atom, from each ideal site, keeping each start's symmetry, with each atomic plane's centre held sideways. The plane waves faded out smoothly about a cutoff of 450 eV, with Gaussian smearing of 0.2 eV, and energies are taken to zero width. It was relaxed on 4×4×1 k-points, and its energy is on 7×7×2. The DFT code's search for lower electronic states ran on each final structure, on the coarser mesh, and included magnetic ones. PBEsol and RPBE repeated the main sites as single points on r²SCAN's structures, at 330 and 330 eV. The structures were scaled by 0.993 for PBEsol and 1.008 for RPBE, which brings the pure host to that functional's own volume. There is no spin–orbit coupling, and no vibration or temperature. Neighbours are listed out to 3.33 Å, or to 1.22 times the nearest one's distance if that is more.", "known_errors": "These segregation energies haven't been checked against measurements. Wider or longer cells, or denser k-meshes, moved the energies of ten substitutional solutes in nonmagnetic elemental metals by 0.005 eV (5%) on average, and at most by 0.02. Larger cells weren't tried in compounds. A search with three times the starts and no symmetry changed one of 13 cases drawn at random, none of them an interstitial, by over 0.01 eV. That was Ni in TiN, by 0.06, which can leave its site in several directions. A metal's expansion is an estimate, corrected by the finer mesh's stress and a guessed stiffness, and can differ by 0.05 Å from its relaxed structure's.", "segregation_energy_on_the_site_nearest_the_fault's_middle_eV": {"r2SCAN": -1.145, "PBEsol": -1.106, "RPBE": -1.074}, "agreement": "The methods agree on the sign. They span 0.071, or 6% of their mean size.", "sites": [{"height_ang": -0.75, "segregation_energy_eV": {"r2SCAN": -1.145, "PBEsol": -1.106, "RPBE": -1.074}, "r2SCAN": {"without_the_guest": {"neighbours_ang": "2 Mo at 2.701, 3 Mo at 2.724, 2 Mo at 2.729, 1 Mo at 2.857, 3 Mo at 3.147", "bader_charge_e": -0.03}, "neighbours_ang": "2 Mo at 2.728, 1 Mo at 2.735, 2 Mo at 2.772, 1 Mo at 2.830, 1 Mo at 2.860, 1 Mo at 2.922, 2 Mo at 3.083, 1 Mo at 3.123", "move_off_the_site_ang": 0.04, "bader_charge_e": -1.11, "segregation_on_the_coarser_mesh_eV": -1.141}}, {"height_ang": -2.03, "segregation_energy_eV": {"r2SCAN": -0.735, "PBEsol": -0.682, "RPBE": -0.668}, "r2SCAN": {"without_the_guest": {"neighbours_ang": "1 Mo at 2.715, 4 Mo at 2.727, 2 Mo at 2.730, 1 Mo at 2.857, 1 Mo at 3.139, 4 Mo at 3.150", "bader_charge_e": 0.02}, "neighbours_ang": "2 Mo at 2.782, 2 Mo at 2.787, 2 Mo at 2.801, 1 Mo at 2.830, 1 Mo at 2.859, 2 Mo at 3.075, 1 Mo at 3.166, 2 Mo at 3.179", "move_off_the_site_ang": 0.1, "bader_charge_e": -1.13, "segregation_on_the_coarser_mesh_eV": -0.735}}, {"height_ang": -3.32, "segregation_energy_eV": {"r2SCAN": -0.058}, "r2SCAN": {"without_the_guest": {"neighbours_ang": "1 Mo at 2.715, 3 Mo at 2.722, 4 Mo at 2.730, 1 Mo at 3.139, 3 Mo at 3.145, 2 Mo at 3.152", "bader_charge_e": 0.01}, "neighbours_ang": "1 Mo at 2.771, 2 Mo at 2.784, 2 Mo at 2.794, 1 Mo at 2.798, 2 Mo at 2.806, 1 Mo at 3.069, 2 Mo at 3.105, 1 Mo at 3.122, 2 Mo at 3.127", "move_off_the_site_ang": 0.03, "bader_charge_e": -1.14, "segregation_on_the_coarser_mesh_eV": -0.057}}, {"height_ang": -9.74, "segregation_energy_eV": {"r2SCAN": 0.013}, "r2SCAN": {"without_the_guest": {"neighbours_ang": "7 Mo at 2.728, 1 Mo at 2.732, 5 Mo at 3.150, 1 Mo at 3.154", "bader_charge_e": 0.0}, "neighbours_ang": "4 Mo at 2.794, 3 Mo at 2.799, 1 Mo at 2.802, 1 Mo at 3.106, 3 Mo at 3.114, 2 Mo at 3.120", "move_off_the_site_ang": 0.0, "bader_charge_e": -1.15, "segregation_on_the_coarser_mesh_eV": -0.014}}, {"height_ang": -11.03, "role": "the reference", "stands_at_eV": 0.0, "r2SCAN": {"without_the_guest": {"neighbours_ang": "8 Mo at 2.729, 6 Mo at 3.150", "bader_charge_e": 0.0}, "neighbours_ang": "6 Mo at 2.795, 2 Mo at 2.800, 2 Mo at 3.111, 4 Mo at 3.116", "move_off_the_site_ang": 0.0, "bader_charge_e": -1.15}}], "relaxation_volume_at_the_reference_from_the_cell's_pressure_r2SCAN_ang3": 1.6, "clean_fault_r2SCAN": {"energy_mJ_per_m2": 1591, "expansion_along_the_normal_ang": 0.18, "volume_for_each_site_ang3": 15.77}, "perfect_crystal_r2SCAN": {"space_group": "Im-3m (229)", "unstrained_cell_to_which_the_indices_refer": {"a_ang": 3.151, "b_ang": 3.151, "c_ang": 3.151, "alpha": 90.0, "beta": 90.0, "gamma": 90.0}, "bulk_modulus_at_fixed_shape_and_sites_GPa": 272}, "structures_r2SCAN": {"about": "The atoms are those nearest the guest, in Å from it, with z along the fault's normal.", "cell_ang": [[0.0, -8.912, 0.0], [8.186, 4.456, 0.0], [0.646, -2.228, 22.051]], "at_a_height_of_-0.75_ang": ["Au 0.000 0.000 0.000", "Mo -0.334 2.251 1.504", "Mo -0.345 -2.251 1.503", "Mo 0.887 0.000 -2.587", "Mo -0.956 -2.272 -1.265", "Mo -0.961 2.275 -1.261", "Mo 0.613 0.002 2.763", "Mo 2.860 0.005 -0.002", "Mo -2.922 -0.006 0.016", "Mo 1.771 2.193 -1.248", "Mo 1.772 -2.193 -1.250", "Mo -1.841 0.001 -2.523", "Mo -2.126 0.001 2.813", "Mo 2.438 -2.276 1.532", "Mo 2.442 2.278 1.532", "Mo -3.014 -2.231 1.522", "Mo -3.015 2.232 1.517", "Mo 3.310 0.000 2.760", "Mo 3.614 0.001 -2.551", "Mo -0.041 -2.227 -3.830", "Mo -0.041 2.229 -3.831", "Mo -0.056 -4.455 -0.012", "Mo -3.663 2.216 -1.275", "Mo -3.666 -2.215 -1.277", "Mo -1.210 2.229 4.072", "Mo -1.211 -2.227 4.075", "Mo 1.513 -2.227 4.074", "Mo 1.513 2.229 4.076"], "at_the_reference": ["Au 0.000 0.000 0.000", "Mo 0.916 2.288 1.316", "Mo -0.916 -2.288 -1.316", "Mo 0.917 -2.289 1.317", "Mo -0.917 2.289 -1.317", "Mo 0.923 0.001 -2.640", "Mo -0.923 -0.001 2.640", "Mo 2.800 0.001 0.002", "Mo -2.800 -0.001 -0.002", "Mo 1.797 0.001 2.540", "Mo -1.797 -0.001 -2.540", "Mo 1.812 -2.194 -1.269", "Mo -1.812 2.194 1.269", "Mo 1.814 2.193 -1.268", "Mo -1.814 -2.193 1.268", "Mo 3.625 -2.227 1.293", "Mo -3.625 2.227 -1.293", "Mo 3.626 2.227 1.295", "Mo -3.626 -2.227 -1.295", "Mo 0.000 -4.456 0.000", "Mo -3.644 0.000 2.576", "Mo 3.644 0.000 -2.576", "Mo 0.001 -2.234 -3.868", "Mo -0.001 2.234 3.868", "Mo 0.002 2.233 -3.868", "Mo -0.002 -2.233 3.868"]}, "run_times": ["r²SCAN relaxation of the perfect crystal, in the DFT code (1 atoms): 13 s on 8 vCPUs (AMD EPYC).", "r²SCAN single points of the perfect crystal, in the DFT code, in which at least one calculation stopped for want of memory (17 atoms): 650 s on 8 vCPUs (AMD EPYC).", "r²SCAN relaxations and single points along a slip, in the DFT code, 2 runs (17 atoms): 301 to 2,166 s each on 16 vCPUs (AMD EPYC).", "a search of a guest's sites and forms on the learned potential PET-MAD (102 atoms): 23 s on 16 vCPUs (Intel Xeon).", "r²SCAN runs of the wide cell without a guest, in the DFT code, 2 runs (102 atoms): 140 to 820 s each on 16 vCPUs (AMD EPYC, Intel Xeon).", "r²SCAN relaxation and single point of a guest at one site, in the DFT code, 5 runs (102 atoms): 1,352 to 3,472 s each on 16 vCPUs (AMD EPYC, Intel Xeon).", "PBEsol search for the perfect crystal's volume, in the DFT code (1 atoms): 5 s on 8 vCPUs (AMD EPYC).", "PBEsol single points on r²SCAN's structures, in the DFT code, 3 runs (102 atoms): 591 to 718 s each on 16 vCPUs (Intel Xeon, Intel Xeon 6975P-C).", "RPBE search for the perfect crystal's volume, in the DFT code (1 atoms): 6 s on 8 vCPUs (AMD EPYC).", "RPBE single points on r²SCAN's structures, in the DFT code, 3 runs (102 atoms): 434 to 844 s each on 16 vCPUs (Intel Xeon, Intel Xeon 6975P-C)."]}